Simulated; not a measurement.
{"formula": "Cs6TlTe4", "space_group": "P6_3mc", "property": "magnetic ground state among collinear orders", "method": {"name": "r²SCAN+rVV10", "program": "dft", "known_error": "On insulators without a U in our tests, it told rightly whether a magnet has a net moment or is an antiferromagnet in 124 of 135, missed measured ordered moments by 0.4 μB on average, and gave an order to 9 of 22 that really have none. Its competing phases and elements may have used any of our builds. Put on one zero, their energies agreed within 0.13 meV per atom in nine of ten, but about one magnetic run in fifty ended in another state."}, "notes": ["The moments are spins alone, and a site's is that within a sphere whose radius is about 0.4 of its atom's shortest bond.", "A label such as Cs1 counts that element's sites, in the structure's order.", "The values leave out spin–orbit coupling."], "caution": "Some of these results are doubtful; see the notes after them.", "structure": {"cell": {"a": 12.342, "c": 8.128}, "sites": [["Cs", "6c", 0.1526, 0.8474, 0], ["Cs", "6c", 0.4864, 0.5136, 0.2625], ["Tl", "2b", "1/3", "2/3", 0.6143], ["Te", "2b", "1/3", "2/3", -0.0086], ["Te", "6c", 0.1904, 0.8096, 0.5255]], "relaxed_in": "r²SCAN+rVV10", "starting_structure": "a guess, made by putting other elements into another crystal's structure, and relaxing or resizing it with learned potentials"}, "values": {"magnetic_order": "antiferromagnetic", "kind_of_order_is_decided_in_this_method": true, "net_moment_μB_per_formula_unit": 0.0, "site_moments_μB": {"Cs1": [0.01, -0.01, 0.0], "Tl": [0.13, -0.13], "Te1": [0.09, -0.09], "Te2": [0.12, -0.12]}, "list_of_orders": [{"order": "the ground state's order (spins opposed in none of the Te1–Tl pairs at 5.06 Å, 2/3 of the Te2–Te2 pairs at 5.75 Å and 2/3 at 7.05 Å)", "energy_meV_per_magnetic_atom": -0.9}, {"order": "spins opposed in none of the Te1–Tl pairs at 5.06 Å, 1/3 of the Te2–Te2 pairs at 5.75 Å and 2/3 at 7.05 Å", "energy_meV_per_magnetic_atom": -0.8}, {"order": "spins opposed in all of the Te1–Tl pairs at 5.06 Å, half of the Te2–Te2 pairs at 5.75 Å and 2/3 at 7.05 Å", "energy_meV_per_magnetic_atom": -0.6}, {"order": "parallel spins", "energy_meV_per_magnetic_atom": 0}]}, "ground_state": {"method": "r²SCAN+rVV10", "program": "dft", "energy_above_hull_meV_per_atom": 11}, "notes_on_the_results": {"notes": ["By their coarse meshes of k-points, the list's energies can be several meV off.", "The crystal's relaxation moved far from the starting structure.", "Spins are parallel out to 5.31 Å, and opposed in 2/3 of the Te2–Te2 pairs at 5.75 Å and in 2/3 of the Te1–Te2 pairs at 6.20 Å. Each spin is spread over several atoms or lies between them. The spin density's absolute value adds up to 1.13 μB per formula unit, and the moments within atomic spheres, without their signs, to 0.59. The state that counts as parallel spins has a net moment of 1.00 μB per formula unit.", "This is the lowest state found from ten collinear starts. The list's distances and energies, per Tl or Te atom, are from rougher runs with fewer k-points, on the structure relaxed from parallel spins. With the full k-points, and relaxed only where that promised a gain, this state lies 0.5 meV per Tl or Te atom below parallel spins. Relaxing this order promised next to no gain, so its structure is the one to which the parallel start relaxed. The list leaves out the starts that lost their opposed spins, or that were compared only on other k-points, and some higher states. On the structure relaxed from parallel spins, this order lies 0.5 meV per Tl or Te atom below them with the full k-points, and 0.5 below them with a finer mesh.", "The ground state's band edges weren't searched for again with spin–orbit coupling, so its gap with that may be too wide.", "In r²SCAN+rVV10, a gap as narrow as this crystal's is often half the real one, or less."]}}